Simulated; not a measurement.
{"property": "binding of a point defect to a dislocation", "host": "W", "host_structure": "bcc", "dislocation": "1/2⟨111⟩ screw dislocation", "burgers_vector": "1/2⟨111⟩, 2.73 Å long", "line": "⟨111⟩", "defect": "interstitial B", "series": ["Interstitials at the 1/2⟨111⟩ screw dislocation in W, by defect", "Interstitial B at the dislocations of W, by dislocation", "Interstitial B at the 1/2⟨111⟩ screw dislocation in bcc elements, by host"], "definition": "The defect's energy in the perfect crystal less that at its best place found at the core, each over the same cell without it, so that a positive value means attraction. The defect is defined by the atoms added and removed, and may take any shape.", "cell": "A periodic cell of 693 atoms, 8.2 Å long along the line, has two straight dislocations of opposite sign. Each lies 24 Å from the nearest other, and the cell was strained to cancel its mean normal stresses across the line, which leaves shear stresses of up to 0.2 GPa. One dislocation takes the defect.", "method": "Plane-wave PAW DFT in our DFT code, at 0 K, with no vibrations or spin–orbit coupling. Every run has a cutoff of 330 eV (the middle of its fade, and below the program's default for many elements), with our DFT code's larger frozen core for W, and Gaussian smearing of 0.25 eV. PBEsol relaxed the structures, at its own lattice. The values in r²SCAN and RPBE are single points on those, scaled to each one's own volume. Each supercell's energy follows our DFT code's search for lower electronic states, magnetic ones included. The reference is a perfect supercell of 216 atoms with the same length along the line. Forces are under 0.02 eV/Å, with the atoms over 11 Å across the line from the defect held, on a 1×1×2 k-mesh that is shifted by a quarter step. Half-shifted meshes of 2×2×8 and 3×3×8 in the two cells, run from the same moments with no new search, change PBEsol's binding by -0.05 eV, which is added to each method's value. They also decide between places within 0.08 eV.", "search": "At the core the learned potential PET-MAD made 80 relaxations, from unlike hollows and other places and from random leaps. DFT relaxed 1 structures: the lowest of those. The perfect crystal was searched likewise, with 1 in DFT.", "known_errors": "This kind of calculation narrowly missed its check against measurements. r²SCAN gave 9 of 13 bindings within a factor of 1.5 (median error 18%), while H in Al, N in Fe, O in Ta and Ag in Al were 36 to 70% too weak. Differences between like cases had 13 of 16 signs right, but a median error of 53%, where 50% was allowed. That covers only the hosts Al, Fe, Ni, Cu, Ag, Ta and W. In a test with embedded-atom potentials, this cell bound a vacancy 0% more strongly in W and 6% more strongly in Fe than a cell over twice as wide. In 5 DFT repeats, a line at least half as long again changed the binding by 0.015 eV (3%) on average. In 11 random cases, a search twice as wide and from another seed changed none by over 0.03 eV (3%). On nine bindings in Al, Cu, Mo and W, eight of them in smaller cells, r²SCAN in VASP differed by 0.012 eV (2%) on average, and by at most 0.035 eV (9%). On 27 in Al, Nb and Ta it differed by 0.029 eV (4%) on average, and most for Fe, whose moments differed too: by 0.12 eV (14%) in Ta, and by 0.23 eV in Nb, where our DFT code found no binding. In 58 tests of r²SCAN, PBEsol and RPBE on small cells, these settings gave forces within 0.5% of those at 600 eV with the default cores.", "binding_energy_eV": {"PBEsol": 2.15, "r²SCAN": 2.12, "RPBE": 1.99}, "agreement": "All find attraction. They span 0.16 eV, or 8% of their mean size.", "structures_in_PBEsol": {"about": "Of the main states. Atoms are given in Å from the guest, with z along the line, and at the core y normal to {110}. The crystal's nearest neighbours are 2.73 Å apart. An interstitial's clean site is the six nearest atoms of the clean cell. A Löwdin charge depends on its basis, and suits only a comparison of the two places.", "clean_core": {"atoms_unlike_the_crystal's_by_common_neighbour_analysis_in_2.73_ang_of_line": {"other": 3}}, "at_the_core": {"ang_from_the_core's_middle": 1.3, "clean_site's_Voronoi_volume_percent_over_the_crystal's": 2.8, "nearest_atoms": "6 W at 2.14–2.25 Å", "host_atoms_that_moved_over_0.3_bonds": 0, "Lowdin_charge_e": -0.86, "moment_added_to_the_cell_muB": 0.0, "atoms": ["B 0.00 0.00 0.00", "W -1.38 0.96 1.32", "W 0.15 -1.70 -1.29", "W -1.25 0.86 -1.59", "W 0.14 -1.50 1.62", "W 1.50 0.89 1.40", "W 1.52 0.81 -1.45", "W -2.43 -1.42 0.01", "W 0.12 3.05 -0.08", "W 2.72 -1.45 0.06", "W -2.49 -1.46 -2.72", "W -3.84 0.83 0.52", "W -1.19 -3.76 -0.50", "W -2.50 -1.45 2.74", "W -2.50 3.07 -0.65", "W 1.43 -3.71 0.66", "W 0.11 3.09 2.65"]}, "in_the_perfect_crystal": {"nearest_atoms": "6 W at 1.97–2.20 Å", "host_atoms_that_moved_over_0.3_bonds": 0, "Lowdin_charge_e": -0.84, "moment_added_to_the_cell_muB": 0.0, "atoms": ["B 0.00 0.00 0.00", "W -1.61 0.00 1.14", "W 1.61 0.00 -1.14", "W 1.28 0.00 1.77", "W -1.28 0.00 -1.77", "W 0.00 -2.20 0.00", "W 0.00 2.20 0.00", "W -0.02 2.23 2.74", "W 0.02 -2.23 -2.74", "W -0.02 -2.23 2.74", "W 0.02 2.23 -2.74", "W -2.60 -2.23 -0.88", "W 2.60 2.23 0.88", "W 2.60 -2.23 0.88", "W -2.60 2.23 -0.88", "W -1.31 0.00 3.72", "W 1.30 0.00 -3.72", "W 3.95 0.00 -0.01", "W 2.63 -2.28 -1.87", "W -3.95 0.00 0.01", "W -2.63 2.28 1.87", "W -2.63 -2.28 1.87", "W 2.63 2.28 -1.87"]}}, "run_times": ["PBEsol relaxation of the host alone in the dipole's cell, with a search for lower electronic states, in our DFT code (693 atoms): 180 s on one H200.", "a search of a defect's sites and shapes, with the learned potential PET-MAD, 2 runs (216 to 693 atoms): 224 to 354 s each on 16 vCPUs (AMD EPYC).", "PBEsol relaxation of the defect in the dipole's cell, with a search for lower electronic states, in our DFT code (694 atoms): 181 s on one H200.", "PBEsol single point of the host alone in the dipole's cell, on a finer mesh, in our DFT code (693 atoms): 131 s on one H100.", "PBEsol single point of the defect in the dipole's cell, on a finer mesh, in our DFT code (694 atoms): 134 s on one H100.", "r²SCAN single point of the defect in the dipole's cell, with a search for lower electronic states, in our DFT code (694 atoms): 260 s on one H100.", "r²SCAN single point of the host alone in the dipole's cell, with a search for lower electronic states, in our DFT code (693 atoms): 254 s on one H200.", "RPBE single point of the defect in the dipole's cell, with a search for lower electronic states, in our DFT code (694 atoms): 136 s on one H100.", "RPBE single point of the host alone in the dipole's cell, with a search for lower electronic states, in our DFT code (693 atoms): 140 s on one H200.", "PBEsol relaxation of the host alone in the perfect supercell, with a search for lower electronic states, in our DFT code (216 atoms): 1,036 s on 8 vCPUs (AMD EPYC).", "PBEsol relaxation of the defect in the perfect supercell, with a search for lower electronic states, in our DFT code (217 atoms): 1,732 s on 8 vCPUs (AMD EPYC).", "PBEsol single point of the host alone in the perfect supercell, on a finer mesh, in our DFT code (216 atoms): 25 s on one H200.", "PBEsol single point of the defect in the perfect supercell, on a finer mesh, in our DFT code (217 atoms): 25 s on one H100.", "r²SCAN single point of the defect in the perfect supercell, with a search for lower electronic states, in our DFT code (217 atoms): 2,309 s on 8 vCPUs (AMD EPYC).", "r²SCAN single point of the host alone in the perfect supercell, with a search for lower electronic states, in our DFT code (216 atoms): 1,299 s on 8 vCPUs (AMD EPYC).", "RPBE single point of the defect in the perfect supercell, with a search for lower electronic states, in our DFT code (217 atoms): 1,428 s on 8 vCPUs (AMD EPYC).", "RPBE single point of the host alone in the perfect supercell, with a search for lower electronic states, in our DFT code (216 atoms): 767 s on 8 vCPUs (AMD EPYC)."]}